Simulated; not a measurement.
{"formula": "FrYHgSe3", "space_group": "Cmcm", "property": "orbital make-up of the electronic states", "method": {"name": "r²SCAN+rVV10, with Löwdin's projections of the states", "program": "our DFT code", "known_error": "In our tests on 61 crystals, our DFT code and VASP agreed within 0.05 eV on a centre and 1 point on a share nine times in ten, but another choice of orbitals often changes a share by 10 to 60% of itself, and typically moves a centre by 0.1 eV, or by 0.3 for an early metal's d and 0.7 for a metal's p."}, "notes": ["Our DFT code projects the states on free atoms' orbitals, made orthogonal by Löwdin's method, and our own script averages over energy, so counts and shares are approximate.", "A shell's centre is the mean energy of the middle 80% of its filled states, over all its element's atoms, and its marks are the means around their 10% and 90% points. Its count includes its share of the bonds, so a formally empty shell has one too.", "Energies are from the valence-band top, and states are counted down to −17 eV. A shell may have gaps between its marks, so its centre is a mean and needn't be a level. Weight in a distant band can pull a mark far out, and the centre too.", "The shares of the highest filled and the lowest empty state are means over any states that are degenerate with them. Those within 0.3 eV can differ, since a flatter band nearby can outweigh that state.", "The d shell of Y is wide enough to take in part of the neighbours' states, so its weight in the filled states can be too high.", "These states are calculated without spin–orbit coupling, which would split Hg 5d and Se 4p.", "The remaining notes are on the crystal's structure and ground state.", "Nearly all the compounds of Fr from which the hull is built are copies of like elements' compounds, so a missing competing phase is likelier than usual.", "The gap in r²SCAN+rVV10 is typically 20 to 30% too narrow, by our tests."], "caution": "Some of these results are doubtful; see the notes after them.", "values": {"filled_shells": {"Y 4d": {"electrons_per_atom": 1.8, "centre_eV": null, "lower_mark_eV": null, "upper_mark_eV": -1.2}, "Hg 5d": {"electrons_per_atom": 9.9, "centre_eV": -6.67, "lower_mark_eV": -7.0, "upper_mark_eV": -5.7}, "Se 4p": {"electrons_per_atom": 4.9, "centre_eV": -1.76, "lower_mark_eV": -4.2, "upper_mark_eV": -0.6}}, "shares_within_0.3_eV_of_the_valence_band_top_percent": {"Se 4p": 92, "Hg 5d": 4, "Y 4d": 2, "the rest": 2}, "shares_within_0.3_eV_of_the_conduction_band_bottom_percent": {"Se 4p": 31, "Y 4d": 3, "Hg 5d": 1, "the rest": 65}, "shares_of_the_highest_filled_state_percent": {"Se 4p": 94, "Hg 5d": 4, "the rest": 1}, "shares_of_the_lowest_empty_state_percent": {"Se 4p": 26, "Y 4d": 3, "Hg 5d": 1, "the rest": 70}}, "structure": {"cell": {"a": 4.245, "b": 16.146, "c": 11.06}, "sites": [["Fr", "4c", 0, 0.2567, 0.25], ["Y", "4a", 0, 0, 0], ["Hg", "4c", 0, 0.5487, 0.25], ["Se", "4c", 0, 0.9421, 0.25], ["Se", "8f", 0, 0.3803, 0.5395]], "relaxed_in": "r²SCAN+rVV10", "starting_structure": "a guess, made by putting other elements into another crystal's structure, with its cell estimated from like compounds, by learned potentials and a fit to DFT's volumes"}, "ground_state": {"method": "r²SCAN+rVV10", "program": "our DFT code", "energy_above_hull_meV_per_atom": 0, "magnetic_order": "none"}, "notes_on_the_results": {"notes": ["Part of Y 4d lies far down, among the s bands, which pull its lower mark down to −11.1 eV, and can pull its centre too, which comes out at −3.00 eV, so neither is given as a value.", "The rest of the states lies in shells that aren't named, such as most elements' outer s, or in no orbital, as between the atoms. At the conduction-band bottom it is so large that the named shells are a poor description. Most metals' empty p shells aren't projected on, so their neighbours' counts and shares take in part of that weight."]}, "run_times": {"this_property": ["Our DFT code, r²SCAN+rVV10 single point with density of states (12 atoms, 108 k-points, 980-point k-mesh for the density of states): 52 s on 16 vCPUs (Intel Xeon)."]}}